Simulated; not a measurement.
{"series": "Crystals of Ti and Zn", "what_changes": "the composition, and with it the structure", "about": "These values are gathered from the members' own records, and the series may have further members that aren't given here. A pair of members is compared in the methods that have both. The methods disagree on it if two put it in opposite orders, each by more than any stated margin, and it's otherwise too close to tell if one is within that margin. Signs are counted likewise. A percentage is null where the mean size is within the margin. Agreement between methods doesn't show that they're right.", "quantities": [{"quantity": "the static energy of formation from the elements, in eV an atom", "methods_and_checks": ["Plane-wave PAW DFT, with no Hubbard U or spin–orbit coupling. rev-vdW-DF2 made the structures, and the other functionals are single points on those. Each energy had a search for lower electronic states, and is extrapolated to no smearing. optB88-vdW is close kin to rev-vdW-DF2, so their agreement shows little, and RPBE has no dispersion, which leaves layered and molecular crystals strained or unbound. This sort of solid hasn't been checked against measurements here."], "members": [{"member": "Ti2Zn in I4/mmm (139)", "rev-vdW-DF2": -0.164, "r²SCAN+rVV10": -0.195, "optB88-vdW": -0.164, "RPBE": -0.154}, {"member": "TiZn2 in P6_3/mmc (194)", "rev-vdW-DF2": -0.195, "r²SCAN+rVV10": -0.307, "optB88-vdW": -0.187, "RPBE": -0.189}, {"member": "TiZn3 in Pm-3m (221)", "rev-vdW-DF2": -0.207, "r²SCAN+rVV10": -0.229, "optB88-vdW": -0.205, "RPBE": -0.182}, {"member": "TiZn16 in Cmcm (63)", "rev-vdW-DF2": -0.056, "r²SCAN+rVV10": -0.07, "optB88-vdW": -0.054, "RPBE": -0.049}], "agreement": {"margin": 0.01, "all methods": {"on_each_member's_sign": {"agree": 4, "disagree": 0}, "on_each_pair's_order": {"agree": 5, "disagree": 1}}, "r²SCAN+rVV10 against rev-vdW-DF2": {"on_each_member's_sign": {"agree": 4, "disagree": 0}, "on_each_pair's_order": {"agree": 5, "disagree": 1}, "mean_difference": -0.0448, "mean_absolute_difference_as_percent_of_the_mean_size": 28.8, "mean_absolute_difference_in_changes_between_members_as_percent_of_their_mean_size": 62.6}, "optB88-vdW against rev-vdW-DF2": {"on_each_member's_sign": {"agree": 4, "disagree": 0}, "on_each_pair's_order": {"agree": 6, "disagree": 0}, "mean_difference": 0.003, "mean_absolute_difference_as_percent_of_the_mean_size": 1.9, "mean_absolute_difference_in_changes_between_members_as_percent_of_their_mean_size": 5.0}, "RPBE against rev-vdW-DF2": {"on_each_member's_sign": {"agree": 4, "disagree": 0}, "on_each_pair's_order": {"agree": 5, "disagree": 0, "too_close_to_tell": 1}, "mean_difference": 0.012, "mean_absolute_difference_as_percent_of_the_mean_size": 7.7, "mean_absolute_difference_in_changes_between_members_as_percent_of_their_mean_size": 12.4}}}]}